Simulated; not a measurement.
{"material": "Fm-3m AgCl(110) on P4₂/mnm FeF₂(110)", "family": "junctions of semiconductors and insulators", "design": {"substrate": "FeF2", "film": "AgCl", "fit": 1}, "method": "One abrupt interface between two stoichiometric slabs in vacuum, at 0 K, with the film strained to the substrate. Indices are on the axes of each space group's standard setting. Each crystal was relaxed beforehand in r²SCAN+rVV10 in VASP. The learned potential PET-MAD ranked its faces and endings, and with D3 chose the arrangement, and but for magnetic metals and some other magnets set the film's thinning and inner displacements and each slab's far face, which DFT holds as they are. r²SCAN+rVV10 in our DFT code (PAW, 480 eV, dipole correction) relaxed up to 6 Å on each side of the interface, and the same atoms of each slab alone, for up to three pairs of endings. The values are those of the pair with the highest work of separation less the cost of its two cuts, which is the potential's less what the bare slabs gain in DFT. Band edges are those of the unstrained bulk crystals in HSE06, plus any spin–orbit shift from r²SCAN in VASP, lined up by the atoms' potentials in each slab's middle, and followed to the interface along any field there.", "check_against_measurements": {"summary": "The valence offsets were compared with published measurements on 103 pairs, whatever face was measured, and the conduction offsets on 40, many of them derived from measured gaps. They were 0.91 and 0.93 eV off (root mean square). Half of the valence offsets were within 0.38 eV, but 19 missed by over 1 eV, and the worst by 3.9 eV. Sorted afterwards, those with a face that is said to be made neutral by a partly filled plane, or with a warning of a field, did no better than predicting no change, and those with a gap of over 6 eV were about 1.2 eV off. The work and the dipole are unchecked. About a fifth of the library was added after this comparison: most of its magnets, ordered alloys and semimetals, every crystal of over 24 atoms, and those with Pr, Nd or a noble gas.", "properties": {"valence offset": {"bar": "missed, with a mean error in a change of 0.92 eV, against a bar of 0.35 and 1.76 for predicting no change", "least_change_taken_as_resolved": "0.95 eV"}, "conduction offset": {"bar": "missed, with a mean error in a change of 0.70 eV, against a bar of 0.35 and 1.42 for predicting no change", "least_change_taken_as_resolved": "0.95 eV"}}}, "known_limit": "Our DFT code often warns that a k-mesh, which is shifted off Γ, lacks the crystal's symmetry. For 107 bulk crystals with that warning, the HSE06 gaps were within 0.1 eV of VASP's. Its effect on the slabs is untested.", "warnings": ["HSE06 can miss a magnet's gap by over 1 eV. It makes those of iron(III)'s and chromium(III)'s oxides too wide, and those of manganese(II)'s compounds too narrow.", "Nothing tests how far the two crystals would react in time, or whether this interface could be grown. Other faces, endings or oxygen contents can give very different values."], "caution": "Some of these results are doubtful; see the notes after them.", "substrate": {"formula": "FeF2", "space_group": "P4_2/mnm", "lattice_lengths_A": [4.618, 4.618, 3.331], "face": "(110)", "cells_in_the_ending": 1, "outer_planes_before_relaxing": "F, Fe₂F₂ at 1.3 Å, F at 2.6 Å", "on_the_relaxed_bare_face": "each element's outermost atom lies at a depth of 0.0 Å for F and 1.1 Å for Fe", "space_group_note": "The group is that without the spins. The cell was relaxed in a magnetic order of lower symmetry.", "hse06_gap_eV": 3.71, "r2scan_rvv10_gap_without_spin_orbit_coupling_eV": 1.29, "spin_orbit_coupling_included": false, "bare_ionisation_energy_eV": 6.26, "bare_electron_affinity_eV": 2.55}, "film": {"formula": "AgCl", "space_group": "Fm-3m", "lattice_lengths_A": [5.502, 5.502, 5.502], "face": "(110)", "cells_in_the_ending": 1, "outer_planes_before_relaxing": "AgCl, AgCl at 1.9 Å", "on_the_relaxed_bare_face": "each element's outermost atom lies at a depth of 0.0 Å for Cl and 0.9 Å for Ag", "note": "The lattice lengths are the unstrained crystal's, and the bare levels the strained film's.", "hse06_gap_eV": 2.36, "r2scan_rvv10_gap_without_spin_orbit_coupling_eV": 1.42, "spin_orbit_coupling_included": true, "bare_ionisation_energy_eV": 7.06, "bare_electron_affinity_eV": 4.7}, "fit": "3 cells of AgCl(110) on 3 of FeF₂(110), with [1-1-2] along [1-10], in 65.3 Å² and 198 atoms; the film is strained by +4.8% and −3.1% in the plane and −1.7% along its normal", "values": {"valence_offset_eV": -0.69, "conduction_offset_eV": -2.04, "work_of_separation_J_per_m2": 0.66, "shortest_distance_across_A": 2.36, "interface_dipole_eV": 0.12, "alignment": "staggered (type II), with the lower conduction edge in AgCl and the higher valence edge in FeF₂"}, "standard_errors": {"valence_offset_eV": 0.05, "conduction_offset_eV": 0.05, "interface_dipole_eV": 0.05}, "definitions": {"valence_offset_eV": "The film's valence edge less the substrate's.", "conduction_offset_eV": "The film's conduction edge less the substrate's.", "work_of_separation_J_per_m2": "The energy to part the interface into two relaxed slabs, with the film still strained.", "shortest_distance_across_A": "The shortest distance between an atom of the substrate and one of the film.", "interface_dipole_eV": "How far joining raises the film's levels against the substrate's, from where a common vacuum level puts them.", "standard_errors": "Rough allowances for tied endings, a field in a slab, charge in r²SCAN's bands or a semimetal's gap on the k-mesh. They aren't statistical, and leave out the method's own error."}, "search": ["the learned potential PET-MAD, with D3's dispersion, relaxed 32 placings, and has a work of separation of 0.58 J/m² for this one", "FeF₂ ends, before relaxing and in one cell of its face, in F, Fe₂F₂ at 1.3 Å, F at 2.6 Å", "AgCl ends, before relaxing and in one cell of its face, in AgCl, AgCl at 1.9 Å", "the potential has no spin, and was given Zn in place of Fe"], "other_endings": [], "bonding": "shortest distance across 2.36 Å (Cl–Fe, the film's atom first); contacts within 1.17 times their covalent radii and 0.7 Å of both atoms' shortest: Cl–Fe 3.1 per nm² at 2.36–2.42 Å, Ag–Fe 3.1 per nm² at 3.19 Å", "magnetism": ["bulk FeF₂ is antiferromagnetic, with 3.7 µB on Fe, which came lowest from 7 collinear starts in VASP's r²SCAN before it was relaxed; longer and non-collinear orders weren't tried, and the real crystal's may differ", "in our DFT code's spheres, which differ from VASP's, its magnetic atoms nearest the interface have 3.4 µB on Fe, against 3.3 to 3.4 µB on Fe at the bare face; inside the slab they have 3.4 µB on Fe", "FeF₂'s cells are counted as magnetic ones, and its slab's moments needn't cancel", "with spins started as in the bulk, the joined cell has −0.2 µB, and its parts −0.3"], "moments_of_the_structures_atoms_bohr_magnetons": [-0.11, 3.32, -3.4, 0.03, 0.03, 0.01, 0.02, 3.37, -3.39, 0.0, 0.0, -0.01, -0.01, 3.38, -3.38, 0.01, 0.01, -0.01, -0.0, 3.38, -3.38, 0.0, 0.0, -0.01, -0.0, 3.38, -3.38, 0.0, 0.0, -0.01, -0.0, 3.38, -3.39, 0.01, 0.0, 0.01, -0.0, 3.35, -3.42, 0.03, 0.0, -0.07, -0.11, 3.32, -3.4, 0.03, 0.03, 0.01, 0.02, 3.37, -3.39, 0.0, 0.0, -0.01, -0.01, 3.38, -3.38, 0.01, 0.01, -0.01, -0.0, 3.38, -3.38, 0.0, 0.0, -0.01, -0.0, 3.38, -3.38, 0.0, 0.0, -0.01, -0.01, 3.38, -3.38, 0.01, 0.0, -0.01, 0.0, 3.37, -3.43, 0.02, 0.02, -0.06, -0.11, 3.32, -3.4, 0.03, 0.03, 0.01, 0.02, 3.37, -3.39, 0.0, 0.0, -0.01, -0.01, 3.38, -3.38, 0.01, 0.01, -0.01, -0.0, 3.38, -3.38, 0.0, 0.0, -0.01, -0.0, 3.38, -3.38, 0.0, 0.0, -0.01, -0.0, 3.39, -3.38, 0.0, 0.0, 0.0, -0.0, 3.36, -3.41, 0.01, 0.01, -0.07, -0.0, -0.0, -0.0, -0.0, -0.0, -0.0, -0.0, -0.0, -0.0, -0.0, -0.0, -0.0, -0.0, -0.0, -0.0, -0.0, -0.0, -0.0, 0.0, 0.0, 0.0, 0.0, 0.0, 0.04, -0.0, -0.0, -0.0, -0.0, -0.0, -0.0, -0.0, -0.0, -0.0, -0.0, -0.0, -0.0, -0.0, -0.0, -0.0, -0.0, 0.0, -0.0, 0.0, 0.0, 0.0, 0.0, 0.01, 0.0, -0.0, -0.0, -0.0, -0.0, -0.0, -0.0, -0.0, -0.0, -0.0, -0.0, -0.0, -0.0, -0.0, -0.0, -0.0, -0.0, 0.0, -0.0, 0.0, 0.0, 0.0, 0.0, 0.0, 0.04], "structure": {"cell_A": [[0.0, 6.531, 0.0], [-9.992, 0.0, 0.0], [0.0, 0.0, 60.48]], "symbols": "F Fe Fe F F F F Fe Fe F F F F Fe Fe F F F F Fe Fe F F F F Fe Fe F F F F Fe Fe F F F F Fe Fe F F F F Fe Fe F F F F Fe Fe F F F F Fe Fe F F F F Fe Fe F F F F Fe Fe F F F F Fe Fe F F F F Fe Fe F F F F Fe Fe F F F F Fe Fe F F F F Fe Fe F F F F Fe Fe F F F F Fe Fe F F F F Fe Fe F F F F Fe Fe F F F Ag Cl Ag Cl Ag Cl Ag Cl Ag Cl Ag Cl Ag Cl Ag Cl Ag Cl Ag Cl Ag Cl Ag Cl Ag Cl Ag Cl Ag Cl Ag Cl Ag Cl Ag Cl Ag Cl Ag Cl Ag Cl Ag Cl Ag Cl Ag Cl Ag Cl Ag Cl Ag Cl Ag Cl Ag Cl Ag Cl Ag Cl Ag Cl Ag Cl Ag Cl Ag Cl Ag Cl", "substrate_atoms": 126, "positions_from_the_learned_potential_A": [[-6.64, 3.26, 7.88], [-6.65, 0.0, 9.19], [-4.98, 3.27, 8.94], [-4.99, 5.33, 8.99], [-4.99, 1.2, 9.0], [-6.66, 3.27, 10.38], [-6.66, 6.53, 11.13], [-6.66, 3.27, 12.32], [-4.99, 6.53, 12.41], [-5.0, 1.97, 12.37], [-5.0, 4.56, 12.37], [-6.66, 0.0, 13.64], [-6.66, 3.27, 14.31], [-6.66, 0.0, 15.61], [-5.0, 3.27, 15.61], [-5.0, 5.23, 15.61], [-5.0, 1.3, 15.61], [-6.66, 3.27, 16.9], [-6.66, 0.0, 17.57], [-6.66, 3.27, 18.87], [-5.0, 0.0, 18.87], [-5.0, 1.97, 18.87], [-5.0, 4.56, 18.87], [-6.66, 0.0, 20.17], [-6.66, 3.27, 20.84], [-6.66, 0.0, 22.14], [-5.0, 3.27, 22.14], [-5.0, 5.23, 22.14], [-5.0, 1.3, 22.14], [-6.66, 3.27, 23.44], [-6.66, 0.0, 24.1], [-6.66, 3.26, 25.38], [-5.01, 6.53, 25.31], [-5.0, 1.98, 25.41], [-5.0, 4.55, 25.42], [-6.65, 0.04, 26.65], [-6.65, 3.23, 27.37], [-6.66, 6.46, 28.6], [-5.04, 3.25, 28.59], [-4.96, 5.28, 28.45], [-4.9, 1.22, 28.76], [-6.68, 3.12, 29.91], [-3.31, 3.26, 7.88], [-3.32, 0.0, 9.19], [-1.65, 3.27, 8.94], [-1.66, 5.33, 8.99], [-1.66, 1.2, 9.0], [-3.33, 3.27, 10.38], [-3.33, 6.53, 11.13], [-3.33, 3.27, 12.32], [-1.66, 6.53, 12.41], [-1.67, 1.97, 12.37], [-1.67, 4.56, 12.37], [-3.33, 0.0, 13.64], [-3.33, 3.27, 14.31], [-3.33, 0.0, 15.61], [-1.67, 3.27, 15.61], [-1.67, 5.23, 15.61], [-1.67, 1.3, 15.61], [-3.33, 3.27, 16.9], [-3.33, 0.0, 17.57], [-3.33, 3.27, 18.87], [-1.67, 0.0, 18.87], [-1.67, 1.97, 18.87], [-1.67, 4.56, 18.87], [-3.33, 0.0, 20.17], [-3.33, 3.27, 20.84], [-3.33, 0.0, 22.14], [-1.67, 3.27, 22.14], [-1.67, 5.23, 22.14], [-1.67, 1.3, 22.14], [-3.33, 3.27, 23.44], [-3.33, 0.0, 24.1], [-3.33, 3.26, 25.38], [-1.65, 0.0, 25.32], [-1.66, 1.98, 25.38], [-1.66, 4.55, 25.41], [-3.31, 0.02, 26.56], [-3.31, 3.2, 27.34], [-3.32, 6.47, 28.47], [-1.71, 3.23, 28.68], [-1.71, 5.26, 28.74], [-1.79, 1.23, 28.75], [-3.5, 3.51, 29.82], [-9.98, 3.26, 7.88], [-9.98, 0.0, 9.19], [-8.31, 3.27, 8.94], [-8.32, 5.33, 8.99], [-8.32, 1.2, 9.0], [-0.0, 3.27, 10.38], [-9.99, 6.53, 11.13], [-0.0, 3.27, 12.32], [-8.32, 6.53, 12.41], [-8.33, 1.97, 12.37], [-8.33, 4.56, 12.37], [0.0, 0.0, 13.64], [0.0, 3.27, 14.31], [0.0, 0.0, 15.61], [-8.33, 3.27, 15.61], [-8.33, 5.23, 15.61], [-8.33, 1.3, 15.61], [0.0, 3.27, 16.9], [0.0, 0.0, 17.57], [0.0, 3.27, 18.87], [-8.33, 0.0, 18.87], [-8.33, 1.97, 18.87], [-8.33, 4.56, 18.87], [0.0, 0.0, 20.17], [0.0, 3.27, 20.84], [0.0, 0.0, 22.14], [-8.33, 3.27, 22.14], [-8.33, 5.23, 22.14], [-8.33, 1.3, 22.14], [0.0, 3.27, 23.44], [0.0, 0.0, 24.1], [-0.01, 3.26, 25.39], [-8.33, 0.0, 25.38], [-8.33, 1.98, 25.42], [-8.33, 4.56, 25.44], [-0.03, 0.02, 26.71], [-0.05, 3.22, 27.38], [-9.98, 0.01, 28.66], [-8.35, 3.25, 28.63], [-8.32, 5.24, 28.57], [-8.27, 1.24, 28.67], [-9.99, 3.24, 29.88], [-1.04, 1.69, 52.26], [-2.71, 6.05, 52.6], [-1.04, 4.97, 50.75], [-9.36, 0.61, 50.51], [-1.04, 1.69, 48.6], [-2.71, 6.05, 48.69], [-1.05, 4.96, 46.74], [-9.37, 0.6, 46.74], [-1.05, 1.69, 44.82], [-2.71, 6.05, 44.82], [-1.05, 4.96, 42.91], [-9.37, 0.6, 42.91], [-1.05, 1.69, 41.0], [-2.71, 6.05, 41.0], [-1.05, 4.96, 39.09], [-9.37, 0.6, 39.09], [-1.05, 1.69, 37.17], [-2.71, 6.05, 37.17], [-1.24, 4.9, 34.98], [-9.3, 0.5, 35.24], [-1.11, 1.01, 33.68], [-3.23, 5.6, 33.14], [-1.27, 4.54, 31.6], [-9.85, 0.06, 31.01], [-4.37, 3.86, 52.26], [-6.04, 1.69, 52.6], [-4.37, 0.61, 50.75], [-2.7, 2.79, 50.51], [-4.37, 3.87, 48.6], [-6.04, 1.7, 48.69], [-4.38, 0.6, 46.74], [-2.71, 2.78, 46.74], [-4.38, 3.87, 44.82], [-6.04, 1.69, 44.82], [-4.38, 0.6, 42.91], [-2.71, 2.78, 42.91], [-4.38, 3.87, 41.0], [-6.04, 1.69, 41.0], [-4.38, 0.6, 39.09], [-2.71, 2.78, 39.09], [-4.38, 3.87, 37.17], [-6.04, 1.69, 37.17], [-4.36, 0.67, 35.05], [-2.74, 2.73, 35.43], [-4.9, 3.87, 31.98], [-6.16, 2.04, 33.34], [-4.4, 1.05, 31.35], [-2.37, 2.26, 32.02], [-7.7, 6.04, 52.26], [-9.37, 3.87, 52.6], [-7.7, 2.79, 50.75], [-6.03, 4.96, 50.51], [-7.7, 6.04, 48.6], [-9.37, 3.87, 48.69], [-7.71, 2.78, 46.74], [-6.04, 4.96, 46.74], [-7.71, 6.05, 44.82], [-9.37, 3.87, 44.82], [-7.71, 2.78, 42.91], [-6.04, 4.96, 42.91], [-7.71, 6.05, 41.0], [-9.37, 3.87, 41.0], [-7.71, 2.78, 39.09], [-6.04, 4.96, 39.09], [-7.71, 6.05, 37.17], [-9.37, 3.87, 37.17], [-7.65, 2.93, 35.37], [-6.06, 5.16, 35.24], [-7.73, 6.03, 33.21], [-9.28, 3.81, 33.39], [-8.26, 2.06, 31.58], [-6.34, 6.04, 30.97]], "relaxed_positions_A": [[-6.64, 3.26, 7.88], [-6.65, 0.0, 9.19], [-4.98, 3.27, 8.94], [-4.99, 5.33, 8.99], [-4.99, 1.2, 9.0], [-6.66, 3.27, 10.38], [-6.66, 6.53, 11.13], [-6.66, 3.27, 12.32], [-4.99, 6.53, 12.41], [-5.0, 1.97, 12.37], [-5.0, 4.56, 12.37], [-6.66, 0.0, 13.64], [-6.66, 3.27, 14.31], [-6.66, 0.0, 15.61], [-5.0, 3.27, 15.61], [-5.0, 5.23, 15.61], [-5.0, 1.3, 15.61], [-6.66, 3.27, 16.9], [-6.66, 0.0, 17.57], [-6.66, 3.27, 18.87], [-5.0, 0.0, 18.87], [-5.0, 1.97, 18.87], [-5.0, 4.56, 18.87], [-6.66, 0.0, 20.17], [-6.66, 3.27, 20.84], [-6.66, 0.0, 22.14], [-5.0, 3.27, 22.14], [-5.0, 5.23, 22.14], [-5.0, 1.3, 22.14], [-6.66, 3.27, 23.44], [-6.66, 0.0, 24.1], [-6.67, 3.27, 25.41], [-4.99, 6.54, 25.39], [-5.01, 1.98, 25.38], [-5.0, 4.57, 25.4], [-6.66, 0.05, 26.69], [-6.67, 3.24, 27.38], [-6.65, 6.51, 28.64], [-5.03, 3.25, 28.7], [-4.96, 5.26, 28.4], [-4.91, 1.25, 28.72], [-6.67, 3.07, 29.94], [-3.31, 3.26, 7.88], [-3.32, 0.0, 9.19], [-1.65, 3.27, 8.94], [-1.66, 5.33, 8.99], [-1.66, 1.2, 9.0], [-3.33, 3.27, 10.38], [-3.33, 6.53, 11.13], [-3.33, 3.27, 12.32], [-1.66, 6.53, 12.41], [-1.67, 1.97, 12.37], [-1.67, 4.56, 12.37], [-3.33, 0.0, 13.64], [-3.33, 3.27, 14.31], [-3.33, 0.0, 15.61], [-1.67, 3.27, 15.61], [-1.67, 5.23, 15.61], [-1.67, 1.3, 15.61], [-3.33, 3.27, 16.9], [-3.33, 0.0, 17.57], [-3.33, 3.27, 18.87], [-1.67, 0.0, 18.87], [-1.67, 1.97, 18.87], [-1.67, 4.56, 18.87], [-3.33, 0.0, 20.17], [-3.33, 3.27, 20.84], [-3.33, 0.0, 22.14], [-1.67, 3.27, 22.14], [-1.67, 5.23, 22.14], [-1.67, 1.3, 22.14], [-3.33, 3.27, 23.44], [-3.33, 0.0, 24.1], [-3.33, 3.26, 25.41], [-1.66, 0.01, 25.39], [-1.66, 1.97, 25.36], [-1.67, 4.57, 25.41], [-3.32, 0.07, 26.64], [-3.32, 3.19, 27.38], [-3.32, 6.38, 28.63], [-1.7, 3.23, 28.78], [-1.64, 5.25, 28.64], [-1.83, 1.22, 28.78], [-3.43, 3.79, 29.84], [-9.98, 3.26, 7.88], [-9.98, 0.0, 9.19], [-8.31, 3.27, 8.94], [-8.32, 5.33, 8.99], [-8.32, 1.2, 9.0], [-0.0, 3.27, 10.38], [-9.99, 6.53, 11.13], [-0.0, 3.27, 12.32], [-8.32, 6.53, 12.41], [-8.33, 1.97, 12.37], [-8.33, 4.56, 12.37], [0.0, 0.0, 13.64], [0.0, 3.27, 14.31], [0.0, 0.0, 15.61], [-8.33, 3.27, 15.61], [-8.33, 5.23, 15.61], [-8.33, 1.3, 15.61], [0.0, 3.27, 16.9], [0.0, 0.0, 17.57], [0.0, 3.27, 18.87], [-8.33, 0.0, 18.87], [-8.33, 1.97, 18.87], [-8.33, 4.56, 18.87], [0.0, 0.0, 20.17], [0.0, 3.27, 20.84], [0.0, 0.0, 22.14], [-8.33, 3.27, 22.14], [-8.33, 5.23, 22.14], [-8.33, 1.3, 22.14], [0.0, 3.27, 23.44], [0.0, 0.0, 24.1], [-0.01, 3.27, 25.42], [-8.33, 0.01, 25.41], [-8.34, 1.97, 25.39], [-8.34, 4.57, 25.42], [-0.02, 0.04, 26.73], [-0.05, 3.21, 27.39], [-9.98, 0.01, 28.69], [-8.34, 3.26, 28.71], [-8.32, 5.24, 28.58], [-8.29, 1.26, 28.63], [-9.99, 3.25, 29.94], [-1.06, 1.7, 52.22], [-2.72, 6.06, 52.56], [-1.05, 4.98, 50.72], [-9.38, 0.63, 50.48], [-1.06, 1.71, 48.57], [-2.72, 6.07, 48.66], [-1.06, 4.97, 46.7], [-9.39, 0.62, 46.7], [-1.06, 1.71, 44.79], [-2.72, 6.06, 44.79], [-1.06, 4.97, 42.88], [-9.39, 0.62, 42.88], [-1.06, 1.71, 40.97], [-2.72, 6.06, 40.97], [-1.06, 4.97, 39.05], [-9.39, 0.62, 39.05], [-1.06, 1.71, 37.14], [-2.72, 6.06, 37.14], [-1.18, 4.88, 35.13], [-9.3, 0.55, 35.18], [-1.28, 0.96, 33.77], [-3.23, 5.54, 33.16], [-1.27, 4.56, 31.71], [-9.79, 0.05, 31.05], [-4.39, 3.88, 52.22], [-6.05, 1.71, 52.56], [-4.38, 0.63, 50.72], [-2.71, 2.8, 50.48], [-4.39, 3.88, 48.57], [-6.05, 1.71, 48.66], [-4.39, 0.62, 46.7], [-2.72, 2.8, 46.7], [-4.39, 3.89, 44.79], [-6.06, 1.71, 44.79], [-4.39, 0.62, 42.88], [-2.72, 2.8, 42.88], [-4.39, 3.89, 40.97], [-6.06, 1.71, 40.97], [-4.39, 0.62, 39.05], [-2.72, 2.8, 39.05], [-4.39, 3.89, 37.14], [-6.06, 1.71, 37.14], [-4.37, 0.66, 35.12], [-2.77, 2.74, 35.35], [-4.84, 3.81, 32.0], [-6.16, 2.02, 33.3], [-4.37, 0.92, 31.45], [-2.33, 2.17, 31.88], [-7.72, 6.06, 52.22], [-9.38, 3.89, 52.56], [-7.71, 2.81, 50.72], [-6.04, 4.98, 50.48], [-7.72, 6.06, 48.57], [-9.38, 3.89, 48.66], [-7.72, 2.8, 46.7], [-6.06, 4.97, 46.7], [-7.72, 6.06, 44.79], [-9.39, 3.89, 44.79], [-7.72, 2.8, 42.88], [-6.06, 4.97, 42.88], [-7.72, 6.06, 40.97], [-9.39, 3.89, 40.97], [-7.72, 2.8, 39.05], [-6.06, 4.97, 39.05], [-7.72, 6.06, 37.14], [-9.39, 3.89, 37.14], [-7.65, 2.92, 35.37], [-6.06, 5.16, 35.19], [-7.7, 6.05, 33.25], [-9.28, 3.86, 33.4], [-8.31, 2.1, 31.68], [-6.31, 5.96, 30.97]], "largest_force_eV_per_A": 0.077}, "notes_on_the_results": {"warnings": ["The slab of FeF₂ carries a field, by which its levels are put 0.34 eV higher at the interface than in its middle. The values are less sure for that.", "Alone, the slab of FeF₂ has states deep in its gap, as a face that isn't fully reconstructed does. Its bare levels, the dipole and the work may therefore be far from a real surface's, and so may the line-up where the crystals hardly bond.", "FeF₂'s d shells can be filled in several ways of nearly equal energy, and no lower one was sought, in the bulk or in a slab. Its gap and the work are less sure for that.", "The joined cell has rearranged, moving an atom of Ag in AgCl by 1.4 Å, and another search could end elsewhere.", "Alone, the slab of AgCl has rearranged, moving an atom of Ag by 2.3 Å. Its bare levels are that slab's, and the work is measured against it."]}, "run_times": ["structure search with the learned potential PET-MAD and D3 (198 atoms): 546 s on 16 vCPUs (AMD EPYC).", "r²SCAN+rVV10 potentials and edges of a bulk crystal in our DFT code, 2 runs (2 to 6 atoms): 6 to 7 s each on 16 vCPUs (AMD EPYC, Intel Xeon).", "HSE06 band edges of a bulk crystal in our DFT code, 2 runs (2 to 6 atoms): 9 to 11 s each on 16 vCPUs (AMD EPYC, Intel Xeon).", "r²SCAN+rVV10 relaxation of a slab in our DFT code, 3 runs (198 atoms): 2,379 to 4,256 s each on 60 vCPUs (Intel Xeon).", "r²SCAN+rVV10 single point of a slab in our DFT code (198 atoms): 1,314 s on 60 vCPUs (Intel Xeon).", "r²SCAN+rVV10 relaxation of a slab in our DFT code, 2 runs (72 to 126 atoms): 102 to 463 s each on 16 vCPUs (AMD EPYC, Intel Xeon).", "r²SCAN+rVV10 single point of a slab in our DFT code, 2 runs (72 to 126 atoms): 76 to 341 s each on 16 vCPUs (Intel Xeon)."]}